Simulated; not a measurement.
{"series": "Adsorption of water and the alcohols, ROH, on AlN(0001), with OH on three in four of the top Al atoms and H₂O on the rest", "what_changes": "the group R", "about": "These values are gathered from the members' own records, and the series may have further members that aren't given here. A pair of members is compared in the methods that have both. The methods disagree on it if two put it in opposite orders, each by more than any stated margin, and it's otherwise too close to tell if one is within that margin. Signs are counted likewise. A percentage is null where the mean size is within the margin. Agreement between methods doesn't show that they're right.", "quantities": [{"quantity": "adsorption energy, in eV", "methods_and_checks": ["Plane-wave PAW DFT, with one adsorbate in a periodic slab's cell. A learned potential proposed the poses, r²SCAN+rVV10 relaxed the best, and the other functionals took its lowest structure, which they relaxed again on metals and left as it was elsewhere, so another form may be lower in them. Each value is for the lowest structure found in which the adsorbate stays whole, counted from the clean slab and the free adsorbate, and is negative for binding. A member that reacted in every start, or in effect in its lowest structure, is missing. Reactions weren't searched for and no barrier was calculated, so a member with no remark on a lower product may be only metastable too. Members can also differ in their cell, as each one's coverage shows, and unlike surfaces in their slab's thickness and in how fully they're ended."], "members": [{"member": "H2O", "note": "1.0 per nm²; O bonded to the surface's H at 1.11 Å, hydrogen-bonded; counted from a metastable form of the clean slab; its class is unchecked against measurements", "r²SCAN+rVV10": -0.83, "rev-vdW-DF2": -0.75, "RPBE-D3": -0.65, "HSE06-D3": -0.79, "ωB97M-V": -0.63}, {"member": "MeOH", "note": "1.0 per nm²; hydrogen-bonded; counted from a metastable form of the clean slab; its class is unchecked against measurements", "r²SCAN+rVV10": -0.8, "rev-vdW-DF2": -0.76, "RPBE-D3": -0.65, "HSE06-D3": -0.77, "ωB97M-V": -0.68}, {"member": "EtOH", "note": "1.0 per nm²; hydrogen-bonded; counted from a metastable form of the clean slab; its class is unchecked against measurements", "r²SCAN+rVV10": -0.82, "rev-vdW-DF2": -0.77, "RPBE-D3": -0.63, "HSE06-D3": -0.8, "ωB97M-V": -0.72}], "agreement": {"margin": 0.05, "all methods": {"on_each_member's_sign": {"agree": 3, "disagree": 0}, "on_each_pair's_order": {"agree": 0, "disagree": 0, "too_close_to_tell": 3}}, "rev-vdW-DF2 against r²SCAN+rVV10": {"on_each_member's_sign": {"agree": 3, "disagree": 0}, "on_each_pair's_order": {"agree": 0, "disagree": 0, "too_close_to_tell": 3}, "mean_difference": 0.0567, "mean_absolute_difference_as_percent_of_the_mean_size": 6.9, "mean_absolute_difference_in_changes_between_members_as_percent_of_their_mean_size": null}, "RPBE-D3 against r²SCAN+rVV10": {"on_each_member's_sign": {"agree": 3, "disagree": 0}, "on_each_pair's_order": {"agree": 0, "disagree": 0, "too_close_to_tell": 3}, "mean_difference": 0.173, "mean_absolute_difference_as_percent_of_the_mean_size": 21.2, "mean_absolute_difference_in_changes_between_members_as_percent_of_their_mean_size": null}, "HSE06-D3 against r²SCAN+rVV10": {"on_each_member's_sign": {"agree": 3, "disagree": 0}, "on_each_pair's_order": {"agree": 0, "disagree": 0, "too_close_to_tell": 3}, "mean_difference": 0.03, "mean_absolute_difference_as_percent_of_the_mean_size": 3.7, "mean_absolute_difference_in_changes_between_members_as_percent_of_their_mean_size": null}, "ωB97M-V against r²SCAN+rVV10": {"on_each_member's_sign": {"agree": 3, "disagree": 0}, "on_each_pair's_order": {"agree": 0, "disagree": 0, "too_close_to_tell": 3}, "mean_difference": 0.14, "mean_absolute_difference_as_percent_of_the_mean_size": 17.1, "mean_absolute_difference_in_changes_between_members_as_percent_of_their_mean_size": null}}}]}